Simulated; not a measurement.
{"reaction": "Nb(CH3O)5 + NH2 → Nb(CH3O)4(HCHO) + NH3", "what": "Abstraction in the gas: NH2 takes H from C.", "about": "One reaction of two uncharged molecules in the gas. The first is a precursor for atomic layer or chemical vapour deposition, a fragment of one or the product of its earlier exchanges, and the other a co-reactant, etchant, by-product or radical that it may meet. Such reactions run where doses overlap, and are only analogues of those on a surface. The reaction was listed by rule, so the same pair may react faster in another way, and its molecules may never have been made. Each is taken as a monomer, though some, such as BH3 and many of Al's, dimerise. Formulas show which atoms are joined, and no multiple bonds.", "method": {"program": "PySCF 2.15.1, in Gaussian basis sets with density fitting. Elements beyond Kr have scalar-relativistic core potentials, and lighter ones no relativity.", "search": "The learned potential OrbMol-v2 searched each molecule's shapes, conformers and spins. It sought the path from random guesses with the bonds half made, and by drawing the free molecules together, and followed each saddle down on both sides. Isomers of one complex are taken to interconvert freely.", "structures": "The lowest few forms of each molecule and the lowest path's saddles were relaxed in ωB97X-D3(BJ), in def2-TZVP with def2-SVP on C and H. So were that path's intermediates, and the reactants' complex and the deepest one where the potential binds them by over 34 kJ/mol, in one whole spin. That functional also gave the harmonic vibrations (by finite differences), the dipoles, the Mayer bond orders and the Hirshfeld charges, whose free atoms are spherical, spin-restricted Hartree–Fock ones.", "energies": "Single points on those structures in def2-TZVPD, with no counterpoise correction. ωB97M-V is the main method, and each molecule has the spin that is lowest in it. Open shells are unrestricted, and so is a singlet saddle, pair's complex or molecule with a partly filled d shell, where ωB97X-D3(BJ) finds that lower. Those states were tested for stability only in that functional, from which the others start. The d⁰ molecules of Cr, Ru and Os were tested too, unless a doubt says otherwise, but are taken as open shells only where all four functionals prefer that by 8 kJ/mol or more, since exact exchange favours it. Other singlet molecules are restricted and untested. r²SCAN has no exact exchange, and usually puts barriers too low. Spin–orbit coupling is left out, but for the levels of free O, OH and halogen atoms, which are from separate first-order PBE0 runs in our DFT code.", "thermal_terms": "Ideal gases at 1 bar, of rigid rotors with unscaled harmonic vibrations, each in one conformer. The entropy of modes under about 100 cm⁻¹ is damped by Grimme's formula. All the methods share these terms.", "rates": "Transition-state theory from the free reactants over each saddle, with Eckart's tunnelling. That is in series with their meeting, as hard spheres 5 Å across, and with the products' parting, by detailed balance with such a meeting (or for a single product, with its falling apart at kT/h). They're forward rates, in the limit of high pressure, with any complex in a steady state. An error of 10 kJ/mol changes one eightfold at 300 °C. The shared entropies' error can be tenfold too, and isn't in the spread."}, "known_errors": ["Against measurements on small molecules, ωB97M-V missed three of our five marks. Its reaction enthalpies are off by 7 kJ/mol on average (8%) in 27 cases with no transition metal, which passed, and by 20 (24%) in 14 with one, which missed. Its 16 rates of abstraction are off threefold on average, which passed. Its 12 other rates are off twentyfold, and their changes between like cases by 106%, which missed. The worst are its only two of transition metals: Ti(NMe2)4 with NH3 is ten million times too slow, for no known reason, and Fe(CO)4 with H2, which changes spin, 20,000 times too fast. Its 20 activation energies are off by 7 kJ/mol (42%), which missed. In that order CCSD(T), which lacks that Ti case, is off by 6%, 16%, elevenfold, eightfold and 21%. Four more cases have no calculated rate. Nearly all the rates are of silanes and germanes, and none is of Mo, W, Ru, Rh or Ir, nor of an exchange between centres, a silylation, an addition to an oxo or a transfer of O.", "In 47 random cases with a rate, most of them small, a separate search from other random starts gave one over ten times higher in 1 (2%), by 300,000 times, and over ten times lower in 2.", "DFT refines only the potential's lowest saddle for a stage, unless that fails. "], "molecules": {"Nb(CH3O)5": {"spin": "singlet", "reacting_bonds": ["C–H 1.10 Å, order 0.96"], "charges_e": ["Nb +1.00", "C -0.03"], "dipole_D": 1.19, "symmetry_number": 1}, "NH2": {"spin": "doublet", "dipole_D": 1.95, "symmetry_number": 2}, "Nb(CH3O)4(HCHO)": {"spin": "doublet", "charges_e": ["Nb +1.00"], "dipole_D": 0.62, "symmetry_number": 1}, "NH3": {"spin": "singlet", "reacting_bonds": ["N–H 1.01 Å, order 1.00"], "charges_e": ["N -0.33"], "dipole_D": 1.7, "symmetry_number": 3}}, "reaction_enthalpy_at_298_K_kJ_mol": {"ωB97M-V": -60.5, "PW6B95-D3(BJ)": -65.9, "PBE0-D3(BJ)": -65.0, "r²SCAN-D4": -66.5, "range": "6.0 kJ/mol, 9% of their mean size", "signs": "agree"}, "of_which_zero_point_kJ_mol": 1.2, "reaction_entropy_at_298_K_J_mol_K": 7.4, "ωB97M-V_reaction_free_energy_at_1_bar_kJ_mol": {"100 °C": -63.2, "200 °C": -64.0, "300 °C": -65.0, "400 °C": -65.9}, "paths": [{"whole_spin": "doublet", "tries": 224, "path": "The lowest found. A lower one may exist.", "stages": [{"saddle_between": "the reactants' complex and the products' complex, by descents on the potential, whose saddle is like this one", "imaginary_mode_cm-1": "875i", "enthalpy_over_the_free_reactants_at_298_K_kJ_mol": {"ωB97M-V": -20.9, "PW6B95-D3(BJ)": -27.7, "PBE0-D3(BJ)": -32.0, "r²SCAN-D4": -45.1, "range": "24.2 kJ/mol, 77% of their mean size", "signs": "agree"}, "of_which_zero_point_kJ_mol": 3.8, "entropy_at_298_K_J_mol_K": -167.5, "parting": ["C–H 1.20 Å, order 0.73"], "forming": ["N–H 1.56 Å, order 0.25"], "other_bonds_between_the_two": ["Nb–N 2.35 Å, order 0.37"], "charge_on_the_first_reactants_atoms_e": -0.09, "spin_on_them": 0.38, "structure_Å": "Nb 0.00 0.00 0.00; C 2.60 1.60 0.42; H 3.61 1.19 0.57; H 2.19 1.92 1.40; H 2.69 2.49 -0.24; O 1.77 0.63 -0.16; C -1.24 -0.61 -2.79; H -2.19 -0.88 -2.30; H -0.97 -1.40 -3.52; H -1.39 0.33 -3.36; O -0.22 -0.45 -1.85; C -0.42 -2.98 0.15; H -1.51 -2.97 0.32; H -0.24 -3.11 -0.93; H 0.02 -3.83 0.69; O 0.15 -1.78 0.60; C -1.01 1.00 2.75; H -0.54 0.74 3.72; H -1.87 0.33 2.59; H -1.39 2.04 2.83; O -0.08 0.89 1.72; C -2.80 1.07 -0.07; H -3.61 0.95 -0.82; H -3.19 1.50 0.87; H -2.09 1.93 -0.51; O -2.02 -0.02 0.09; N -0.56 2.15 -0.78; H -0.58 2.41 -1.76; H -0.40 2.98 -0.22"}], "lowest_complexes_found": [{"what": "the products' complex", "enthalpy_over_the_free_reactants_at_298_K_kJ_mol": {"ωB97M-V": -123.7, "PW6B95-D3(BJ)": -122.3, "PBE0-D3(BJ)": -124.5, "r²SCAN-D4": -127.6, "range": "5.3 kJ/mol, 4% of their mean size", "signs": "agree"}, "entropy_at_298_K_J_mol_K": -151.2, "parting": ["C–H 2.37 Å, order 0.09"], "forming": ["N–H 1.02 Å, order 0.94"], "other_bonds_between_the_two": ["Nb–N 2.39 Å, order 0.40"], "charge_on_the_first_reactants_atoms_e": -0.06, "spin_on_them": 0.98}, {"what": "the reactants' complex", "enthalpy_over_the_free_reactants_at_298_K_kJ_mol": {"ωB97M-V": -43.4, "PW6B95-D3(BJ)": -47.8, "PBE0-D3(BJ)": -46.1, "r²SCAN-D4": -58.0, "range": "14.6 kJ/mol, 30% of their mean size", "signs": "agree"}, "entropy_at_298_K_J_mol_K": -146.6, "parting": ["C–H 1.11 Å, order 0.97"], "forming": ["N–H 3.00 Å, order 0.00"], "other_bonds_between_the_two": ["Nb–N 2.29 Å, order 0.41", "O–N 2.34 Å, order 0.19"], "charge_on_the_first_reactants_atoms_e": -0.08, "spin_on_them": 0.23}]}], "rates": {"°C": [100, 200, 300, 400], "log10_rate_constant_cm3_per_molecule_and_s": {"ωB97M-V": [-12.2, -12.6, -12.8, -12.9], "PW6B95-D3(BJ)": [-11.2, -11.8, -12.1, -12.3], "PBE0-D3(BJ)": [-10.7, -11.4, -11.8, -12.0], "r²SCAN-D4": [-9.4, -10.0, -10.6, -11.0], "range": [2.8, 2.6, 2.2, 1.9]}, "ωB97M-V_log10_chance_per_collision": [-3.0, -3.4, -3.6, -3.8], "ωB97M-V_limited_at_300_°C_by": "a saddle", "ωB97M-V_tunnelling_factor_at_the_highest_saddle": [1.0, 1.0, 1.0, 1.0]}, "doubts": ["Some of these results are doubtful; see the notes after them."], "notes_on_the_results": {"doubts": ["Its highest saddle lies below the free reactants in electronic energy, where transition-state theory overstates the rate. No barrier was sought on the way into the complex before it."]}, "run_times": ["search over shapes, conformers and spins, with the learned potential OrbMol-v2, 2 runs (25 to 26 atoms): 125 to 207 s each on 16 vCPUs (AMD EPYC).", "ωB97X-D3(BJ) relaxations and vibrations, and single points in four functionals, in PySCF, 2 runs (25 to 26 atoms): 2,175 to 5,722 s each on 16 vCPUs (AMD EPYC).", "search over shapes, conformers and spins, with the learned potential OrbMol-v2, 2 runs (3 to 4 atoms): 9 to 12 s each on 4 vCPUs (AMD EPYC).", "ωB97X-D3(BJ) relaxations and vibrations, and single points in four functionals, in PySCF, 2 runs (3 to 4 atoms): 12 to 16 s each on 4 vCPUs (AMD EPYC).", "search for a reaction's path, with the learned potential OrbMol-v2, 2 runs (29 atoms): 1,121 to 1,244 s each on 16 vCPUs (AMD EPYC).", "ωB97X-D3(BJ) saddle search and vibrations, and single points in four functionals, in PySCF (29 atoms): 5,118 s on 16 vCPUs (AMD EPYC).", "ωB97X-D3(BJ) relaxation of a complex, its vibrations, and single points in four functionals, in PySCF, 2 runs (29 atoms): 6,304 to 6,630 s each on 16 vCPUs (AMD EPYC)."]}